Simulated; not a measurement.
{"material": "I4/mmm ZrH₂(101) on Cmc2₁ Y₃GaO₆(110)", "family": "metals on semiconductors and insulators", "design": {"substrate": "Y3GaO6", "film": "ZrH2", "fit": 1}, "method": "One abrupt interface between two stoichiometric slabs in vacuum, at 0 K, with the film strained to the substrate. Indices are on the axes of each space group's standard setting. Each crystal was relaxed beforehand in r²SCAN+rVV10 in VASP. The learned potential PET-MAD ranked its faces and endings, and with D3 chose the arrangement, and but for magnetic metals and some other magnets set the film's thinning and inner displacements and each slab's far face, which DFT holds as they are. r²SCAN+rVV10 in our DFT code (PAW, 480 eV, dipole correction) relaxed up to 6 Å on each side of the interface, and the same atoms of each slab alone, for up to three pairs of endings. The values are those of the pair with the highest work of separation less the cost of its two cuts, which is the potential's less what the bare slabs gain in DFT. Band edges are those of the unstrained bulk crystals in HSE06, plus any spin–orbit shift from r²SCAN in VASP, lined up by the atoms' potentials in each slab's middle, and followed to the interface along any field there.", "check_against_measurements": {"summary": "The barriers were compared with published measurements on 249 pairs, whatever face was measured and with a pair's two barriers related by its measured gap, and were 0.45 eV off for electrons and 0.53 for holes (root mean square), with the largest misses on wide gaps. Their differences between two substrates under one metal beat predicting none, though for electrons only narrowly without the gaps of over 5 eV, but those between two metals on one substrate didn't: they were 0.44 eV off against 0.38, though 70% of those measured at 0.2 eV or more had the right sign. The works were compared with those of 62 pairs, mostly from liquid drops on ceramics or glass and then raised by 28% (the median by which the solid metals' calculated surface energies exceed their liquids' measured surface tensions), and were 0.76 J/m² too high on average, most of all on nitrides, SiC and diamond, and their differences were worse than predicting none (1.04 against 0.54 J/m²). The dipole is unchecked. Where two metals' barriers were calculated to differ by 0.65 eV or more, the measured difference was typically a third of that, so a ranking of metals is the calculation's, and may not hold in real contacts. The 25 electron barriers that were calculated at 0.6 eV or less, with 1.5 eV or more for holes, were 0.5 eV too low on average. About a fifth of the library was added after this comparison: most of its magnets, ordered alloys and semimetals, every crystal of over 24 atoms, and those with Pr, Nd or a noble gas. Eleven electron barriers with those metals, seven of them Cr's, were then 0.77 eV off, or 0.43 without Cr on BN, which was 2.2 eV too low. Three more were stopped unfinished.", "properties": {"electron barrier": {"bar": "missed, with an error in a change of substrate of 0.63 eV, against a bar of 0.40 and 1.31 for predicting no change", "least_change_taken_as_resolved": "0.65 eV"}, "hole barrier": {"bar": "missed, with an error in a change of substrate of 0.80 eV, against a bar of 0.40 and 1.71 for predicting no change", "least_change_taken_as_resolved": "0.8 eV"}}, "failed": {"a barrier's change between two metals on one substrate": "an error of 0.44 eV, against a bar of 0.40 and 0.38 for predicting no change", "work of separation": "an error in a change of 1.04 J/m², against a bar of 0.45 and 0.54 for predicting no change"}}, "known_limit": "Against measurements of liquid metals on crystals with a gap, this method's works of separation did worse than predicting no change. They are those of ideal, clean faces, and can be many times the measured ones, above all on diamond, SiC and nitrides.", "warnings": ["Nothing tests how far the two crystals would react in time, or whether this interface could be grown. Other faces, endings or oxygen contents can give very different values."], "substrate": {"formula": "Y3GaO6", "space_group": "Cmc2_1", "lattice_lengths_A": [8.82, 11.061, 5.396], "face": "(110)", "cells_in_the_ending": 1, "outer_planes_before_relaxing": "O, YO at 0.4 Å, GaO at 1.1 Å, YO at 1.9 Å", "on_the_relaxed_bare_face": "each element's outermost atom lies at a depth of 0.0 Å for O, 0.3 Å for Y and 0.7 Å for Ga", "hse06_gap_eV": 5.43, "r2scan_rvv10_gap_without_spin_orbit_coupling_eV": 4.34, "spin_orbit_coupling_included": true, "bare_ionisation_energy_eV": 6.37, "bare_electron_affinity_eV": 0.93}, "film": {"formula": "ZrH2", "space_group": "I4/mmm", "lattice_lengths_A": [3.508, 3.508, 4.443], "face": "(101)", "cells_in_the_ending": 1, "outer_planes_before_relaxing": "H, Zr at 0.7 Å, H at 1.4 Å, H at 2.8 Å", "on_the_relaxed_bare_face": "each element's outermost atom lies at a depth of 0.0 Å for H and 0.9 Å for Zr", "note": "The lattice lengths are the unstrained crystal's, and the bare levels the strained film's.", "bare_work_function_eV": 3.91}, "fit": "4 cells of ZrH₂(101) on 1 of Y₃GaO₆(110), with [10-1] along [001], in 38.2 Å² and 108 atoms; the film is strained by +0.8% and −4.7% in the plane and +1.6% along its normal", "values": {"electron_barrier_eV": 1.48, "hole_barrier_eV": 3.95, "work_of_separation_J_per_m2": 1.32, "shortest_distance_across_A": 2.22, "interface_dipole_eV": 1.49}, "standard_errors": {}, "definitions": {"electron_barrier_eV": "The substrate's conduction edge less the Fermi level.", "hole_barrier_eV": "The Fermi level less the substrate's valence edge.", "work_of_separation_J_per_m2": "The energy to part the interface into two relaxed slabs, with the film still strained.", "shortest_distance_across_A": "The shortest distance between an atom of the substrate and one of the film.", "interface_dipole_eV": "How far joining raises the film's levels against the substrate's, from where a common vacuum level puts them."}, "search": ["the learned potential PET-MAD, with D3's dispersion, relaxed 32 placings, and has a work of separation of 1.38 J/m² for this one", "Y₃GaO₆ ends, before relaxing and in one cell of its face, in O, YO at 0.4 Å, GaO at 1.1 Å, YO at 1.9 Å", "ZrH₂ ends, before relaxing and in one cell of its face, in H, Zr at 0.7 Å, H at 1.4 Å, H at 2.8 Å"], "other_endings": [], "bonding": "shortest distance across 2.22 Å (Zr–O, the film's atom first); contacts within 1.17 times their covalent radii and 0.7 Å of both atoms' shortest: Zr–O 5.2 per nm² at 2.22–2.33 Å, H–Y 2.6 per nm² at 2.55 Å, Zr–Ga 2.6 per nm² at 3.46 Å", "structure": {"cell_A": [[5.396, 0.0, 0.0], [0.0, 7.073, 0.0], [0.0, 0.0, 44.8]], "symbols": "O Y O Ga O Y O O Y O O Y O O Y O Ga O Y O O Y O Ga O Y O O Y O O Y O O Y O Ga O Y O O Y O Ga O Y O O Y O O Y O O Y O Ga O Y O H Zr H H Zr H H Zr H H Zr H H Zr H H Zr H H Zr H H Zr H H Zr H H Zr H H Zr H H Zr H H Zr H H Zr H H Zr H H Zr H", "substrate_atoms": 60, "positions_from_the_learned_potential_A": [[1.51, 6.77, 6.68], [2.26, 4.75, 6.96], [1.37, 2.82, 6.92], [2.21, 1.25, 7.41], [3.99, 1.38, 7.74], [5.18, 6.66, 8.34], [3.93, 4.74, 8.23], [1.18, 4.93, 8.79], [5.35, 3.0, 8.87], [1.27, 1.09, 9.1], [3.99, 6.8, 10.24], [2.69, 4.8, 10.4], [3.92, 2.92, 10.61], [1.21, 3.19, 10.91], [2.44, 1.34, 11.01], [1.4, 6.39, 11.62], [4.98, 6.58, 11.79], [4.01, 5.1, 12.39], [5.15, 3.15, 12.51], [4.2, 0.84, 12.85], [1.5, 1.51, 13.39], [2.45, 6.28, 13.72], [1.31, 4.33, 13.85], [2.28, 2.85, 14.45], [4.1, 3.04, 14.61], [5.15, 1.02, 15.18], [3.92, 6.24, 15.34], [1.22, 6.53, 15.58], [0.0, 4.61, 15.86], [1.31, 2.59, 16.03], [4.01, 1.34, 17.1], [2.7, 6.38, 17.27], [3.92, 4.47, 17.56], [1.22, 4.76, 17.79], [2.45, 2.9, 17.96], [1.4, 0.88, 18.53], [4.98, 1.08, 18.68], [4.01, 6.67, 19.29], [5.15, 4.72, 19.41], [4.2, 2.41, 19.75], [1.5, 3.09, 20.28], [2.45, 0.78, 20.62], [1.31, 5.9, 20.74], [2.29, 4.42, 21.31], [4.09, 4.61, 21.55], [5.14, 2.59, 22.09], [3.92, 0.76, 22.25], [1.24, 1.03, 22.54], [0.01, 6.21, 22.7], [1.32, 4.15, 22.89], [4.05, 2.81, 24.11], [2.69, 0.91, 24.22], [3.89, 6.08, 24.32], [1.27, 6.28, 24.74], [2.51, 4.38, 24.74], [1.36, 2.65, 25.68], [4.94, 2.67, 25.79], [4.08, 1.1, 26.32], [5.07, 6.25, 26.11], [4.16, 4.26, 26.45], [1.39, 0.9, 38.12], [3.26, 0.9, 37.21], [5.18, 0.9, 36.52], [3.48, 0.91, 35.17], [0.0, 0.91, 34.38], [1.91, 0.91, 33.66], [0.2, 0.9, 32.32], [2.12, 0.92, 31.62], [4.01, 0.91, 30.83], [2.28, 0.94, 29.5], [1.49, 6.19, 28.96], [0.68, 0.75, 27.97], [4.09, 2.67, 38.12], [0.56, 2.67, 37.21], [2.48, 2.67, 36.52], [0.78, 2.67, 35.17], [2.7, 2.67, 34.38], [4.61, 2.68, 33.66], [2.91, 2.67, 32.32], [4.82, 2.67, 31.59], [1.31, 2.67, 30.8], [4.95, 2.66, 29.48], [4.16, 0.92, 28.7], [3.31, 2.66, 28.12], [1.39, 4.44, 38.12], [3.26, 4.44, 37.21], [5.18, 4.44, 36.52], [3.48, 4.44, 35.17], [0.0, 4.44, 34.38], [1.91, 4.44, 33.66], [0.2, 4.44, 32.32], [2.12, 4.42, 31.62], [4.01, 4.43, 30.84], [2.29, 4.38, 29.49], [1.45, 2.65, 28.73], [0.73, 4.58, 27.97], [4.09, 6.21, 38.12], [0.56, 6.2, 37.21], [2.48, 6.21, 36.52], [0.78, 6.21, 35.17], [2.7, 6.21, 34.38], [4.61, 6.21, 33.66], [2.89, 6.21, 32.33], [4.78, 6.21, 31.62], [1.3, 6.21, 30.94], [4.93, 6.2, 29.52], [4.18, 4.41, 28.71], [3.29, 6.2, 28.0]], "relaxed_positions_A": [[1.51, 6.77, 6.68], [2.26, 4.75, 6.96], [1.37, 2.82, 6.92], [2.21, 1.25, 7.41], [3.99, 1.38, 7.74], [5.18, 6.66, 8.34], [3.93, 4.74, 8.23], [1.18, 4.93, 8.79], [5.35, 3.0, 8.87], [1.27, 1.09, 9.1], [3.99, 6.8, 10.24], [2.69, 4.8, 10.4], [3.92, 2.92, 10.61], [1.21, 3.19, 10.91], [2.44, 1.34, 11.01], [1.4, 6.39, 11.62], [4.98, 6.58, 11.79], [4.01, 5.1, 12.39], [5.15, 3.15, 12.51], [4.2, 0.84, 12.85], [1.5, 1.51, 13.39], [2.45, 6.28, 13.72], [1.31, 4.33, 13.85], [2.28, 2.85, 14.45], [4.1, 3.04, 14.61], [5.15, 1.02, 15.18], [3.92, 6.24, 15.34], [1.22, 6.53, 15.58], [0.0, 4.61, 15.86], [1.31, 2.59, 16.03], [4.01, 1.34, 17.1], [2.7, 6.38, 17.27], [3.92, 4.47, 17.56], [1.22, 4.76, 17.79], [2.45, 2.9, 17.96], [1.4, 0.88, 18.53], [4.98, 1.08, 18.68], [4.01, 6.67, 19.29], [5.15, 4.72, 19.41], [4.2, 2.41, 19.75], [1.5, 3.09, 20.28], [2.45, 0.78, 20.62], [1.31, 5.9, 20.74], [2.28, 4.42, 21.32], [4.09, 4.6, 21.52], [5.14, 2.6, 22.14], [3.91, 0.76, 22.24], [1.23, 1.03, 22.51], [0.0, 6.21, 22.71], [1.32, 4.15, 22.89], [4.03, 2.81, 24.13], [2.67, 0.92, 24.24], [3.88, 6.08, 24.32], [1.24, 6.28, 24.71], [2.49, 4.37, 24.79], [1.34, 2.56, 25.53], [4.94, 2.65, 25.85], [4.05, 1.08, 26.33], [5.07, 6.25, 26.11], [4.14, 4.26, 26.44], [1.34, 0.89, 38.15], [3.2, 0.89, 37.24], [5.12, 0.89, 36.54], [3.43, 0.9, 35.2], [-0.05, 0.9, 34.41], [1.85, 0.9, 33.69], [0.16, 0.89, 32.34], [2.1, 0.91, 31.62], [3.99, 0.91, 30.81], [2.28, 0.94, 29.49], [1.49, 6.2, 28.94], [0.72, 0.76, 27.9], [4.03, 2.66, 38.15], [0.5, 2.66, 37.24], [2.43, 2.66, 36.54], [0.73, 2.66, 35.2], [2.64, 2.66, 34.41], [4.55, 2.66, 33.69], [2.88, 2.67, 32.34], [4.79, 2.66, 31.59], [1.3, 2.67, 30.81], [4.92, 2.67, 29.51], [4.17, 0.94, 28.65], [3.27, 2.67, 28.11], [1.34, 4.43, 38.15], [3.2, 4.43, 37.24], [5.12, 4.43, 36.54], [3.43, 4.43, 35.2], [-0.05, 4.43, 34.41], [1.85, 4.43, 33.69], [0.16, 4.44, 32.34], [2.09, 4.42, 31.62], [3.99, 4.42, 30.83], [2.28, 4.39, 29.5], [1.41, 2.66, 28.76], [0.76, 4.58, 27.89], [4.03, 6.2, 38.15], [0.5, 6.19, 37.24], [2.43, 6.2, 36.54], [0.73, 6.2, 35.2], [2.64, 6.2, 34.41], [4.55, 6.2, 33.69], [2.84, 6.2, 32.36], [4.74, 6.2, 31.59], [1.27, 6.2, 30.92], [4.92, 6.21, 29.5], [4.18, 4.4, 28.66], [3.31, 6.21, 27.95]], "largest_force_eV_per_A": 0.032}, "run_times": ["structure search with the learned potential PET-MAD and D3 (108 atoms): 173 s on 16 vCPUs (AMD EPYC).", "r²SCAN+rVV10 potentials and edges of a bulk crystal in our DFT code (20 atoms): 9 s on 16 vCPUs (AMD EPYC).", "HSE06 band edges of a bulk crystal in our DFT code (20 atoms): 7 s on 60 vCPUs (AMD EPYC).", "r²SCAN+rVV10 relaxation of a slab in our DFT code, 3 runs (48 to 108 atoms): 43 to 821 s each on 16 vCPUs (AMD EPYC, Intel Xeon).", "r²SCAN+rVV10 single point of a slab in our DFT code, 3 runs (48 to 108 atoms): 20 to 134 s each on 16 vCPUs (AMD EPYC)."]}